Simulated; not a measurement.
{"material": "amorphous Si₅₀Mg₃₁Ti₁₀Y₉ oxynitride with 32% N", "family": "silicate, aluminate and oxynitride glasses", "design": {"Al": 0, "Mg": 31, "Sr": 0, "La": 0, "Y": 9, "Sc": 0, "Ta": 0, "Ti": 10, "nitrogen": 32}, "nominal_atomic_percent": {"Si": 20.68, "Mg": 12.82, "Ti": 4.13, "Y": 3.72, "O": 39.88, "N": 18.77}, "method": "One small cell of this glass, which a learned potential quenched from the melt. r²SCAN in the DFT code relaxed the atoms without spin, in a cell whose volume the potential had set, and HSE06 was run on the result. A gap lies between a cell's highest filled and lowest empty levels at Γ, so tail and defect states count. The formation energy is from the elements' crystals and O₂ and N₂ molecules, with no correction. The quench is many orders of magnitude faster than any real melt's, and the glass has no hydrogen or pores, so a deposited film may be denser or lighter. This composition may crystallise, unmix or lose nitrogen when it is really melted.", "check_against_measurements": "None of these values has been checked against measurements.", "atoms_in_the_cell": {"Mg": 10, "N": 15, "O": 32, "Si": 16, "Ti": 4, "Y": 3}, "shows_crystalline_order": false, "formation_energy_ev_per_atom": -2.405, "r2scan_gap_ev": 2.437, "hse06_gap_ev": 3.605, "relaxation": {"converged": true, "steps": 6, "energy_change_ev": -0.132, "largest_force_left_ev_per_angstrom": 0.061}, "structure_from_the_learned_potential": {"cubic_cell_side_angstrom": 9.964, "positions_angstrom": {"Mg": [[0.975, 0.009, 2.458], [6.278, 5.411, 3.468], [4.506, 0.813, 2.902], [6.017, 8.156, 1.356], [8.408, 1.474, 8.796], [9.465, 4.449, 4.326], [2.147, 5.962, 3.839], [5.171, 6.367, 8.395], [8.542, 5.842, 9.284], [9.823, 9.753, 5.792]], "N": [[3.944, 4.919, 3.364], [3.22, 6.475, 7.476], [5.269, 2.446, 3.861], [8.145, 0.313, 7.082], [6.101, 8.125, 7.551], [9.41, 8.644, 2.195], [2.639, 4.584, 0.569], [1.095, 8.143, 6.368], [9.347, 9.578, 9.443], [6.726, 2.834, 6.892], [6.648, 2.497, 9.696], [6.007, 4.618, 1.565], [4.743, 4.323, 8.636], [0.027, 6.333, 3.886], [2.27, 3.687, 7.899]], "O": [[2.066, 9.099, 9.829], [0.107, 6.887, 0.143], [5.251, 0.586, 8.513], [8.769, 7.137, 7.499], [3.583, 9.105, 6.975], [7.641, 7.774, 0.075], [7.619, 1.423, 4.692], [2.809, 7.143, 2.292], [2.856, 9.709, 3.013], [5.423, 0.356, 1.179], [7.328, 7.108, 3.068], [9.057, 4.958, 6.178], [5.088, 8.51, 3.226], [2.768, 2.444, 4.298], [0.662, 0.722, 4.261], [3.823, 2.188, 9.95], [1.329, 1.059, 8.059], [3.992, 4.13, 5.874], [9.722, 2.94, 8.638], [8.573, 4.306, 0.691], [7.567, 2.409, 2.232], [7.097, 5.004, 8.182], [0.646, 2.592, 5.993], [1.641, 5.352, 5.707], [3.244, 7.605, 4.83], [7.522, 3.999, 4.259], [4.648, 6.889, 0.404], [8.666, 8.273, 4.902], [0.949, 1.296, 0.843], [0.53, 3.2, 3.298], [5.693, 0.281, 5.996], [6.319, 5.987, 5.444]], "Si": [[0.997, 0.272, 9.486], [5.093, 9.459, 7.359], [0.981, 2.62, 7.617], [3.365, 3.655, 9.263], [2.841, 4.92, 6.764], [2.733, 7.801, 6.46], [5.256, 1.373, 9.92], [9.203, 8.244, 0.585], [1.176, 2.221, 4.463], [3.462, 8.249, 3.305], [6.917, 2.54, 3.724], [4.039, 3.52, 4.337], [6.192, 3.581, 8.364], [8.919, 7.542, 3.37], [7.037, 1.276, 6.225], [7.179, 3.54, 1.088]], "Ti": [[9.956, 6.768, 5.886], [7.923, 8.6, 8.097], [7.299, 4.664, 6.226], [4.262, 5.27, 1.515]], "Y": [[6.443, 8.109, 5.038], [0.621, 3.437, 1.003], [2.349, 7.018, 9.859]]}}, "structure_relaxed_by_dft": {"cubic_cell_side_angstrom": 9.964, "positions_angstrom": {"Mg": [[0.979, 0.007, 2.459], [6.278, 5.394, 3.469], [4.497, 0.808, 2.895], [6.011, 8.137, 1.339], [8.401, 1.505, 8.768], [9.459, 4.466, 4.328], [2.146, 5.961, 3.848], [5.173, 6.374, 8.406], [8.542, 5.839, 9.283], [9.817, 9.732, 5.795]], "N": [[3.876, 4.882, 3.357], [3.215, 6.476, 7.477], [5.271, 2.453, 3.838], [8.13, 0.289, 7.067], [6.094, 8.137, 7.541], [9.443, 8.615, 2.169], [2.634, 4.571, 0.568], [1.127, 8.133, 6.301], [9.341, 9.584, 9.438], [6.739, 2.819, 6.887], [6.648, 2.503, 9.693], [5.971, 4.593, 1.592], [4.756, 4.331, 8.634], [0.048, 6.336, 3.875], [2.278, 3.687, 7.903]], "O": [[2.066, 9.134, 9.851], [0.112, 6.89, 0.086], [5.246, 0.6, 8.517], [8.767, 7.199, 7.459], [3.555, 9.127, 7.007], [7.647, 7.753, 0.07], [7.608, 1.39, 4.676], [2.82, 7.141, 2.315], [2.863, 9.695, 3.007], [5.44, 0.36, 1.183], [7.343, 7.089, 3.054], [9.035, 4.976, 6.184], [5.11, 8.509, 3.212], [2.764, 2.397, 4.303], [0.642, 0.717, 4.266], [3.834, 2.2, 0.011], [1.322, 1.07, 8.084], [3.963, 4.132, 5.86], [9.728, 2.974, 8.654], [8.554, 4.328, 0.721], [7.581, 2.412, 2.231], [7.116, 4.984, 8.175], [0.647, 2.589, 6.013], [1.616, 5.362, 5.717], [3.309, 7.606, 4.836], [7.517, 3.984, 4.282], [4.646, 6.903, 0.407], [8.693, 8.255, 4.875], [0.945, 1.32, 0.852], [0.532, 3.205, 3.344], [5.664, 0.284, 5.982], [6.326, 5.989, 5.444]], "Si": [[0.981, 0.287, 9.5], [5.083, 9.472, 7.356], [0.986, 2.627, 7.634], [3.374, 3.659, 9.266], [2.829, 4.923, 6.768], [2.765, 7.803, 6.448], [5.253, 1.383, 9.928], [9.205, 8.241, 0.562], [1.174, 2.203, 4.489], [3.486, 8.249, 3.302], [6.922, 2.536, 3.723], [4.018, 3.494, 4.334], [6.195, 3.571, 8.349], [8.934, 7.529, 3.343], [7.024, 1.264, 6.213], [7.157, 3.542, 1.093]], "Ti": [[0.007, 6.778, 5.862], [7.908, 8.602, 8.113], [7.315, 4.673, 6.232], [4.235, 5.252, 1.539]], "Y": [[6.472, 8.104, 5.048], [0.615, 3.448, 1.048], [2.37, 7.058, 9.882]]}}, "run_times": ["a learned potential's quench at 7 K/ps in LAMMPS, 4 melts to a run, 4 runs (399 to 401 atoms): 3,083 to 6,578 s each on 4 vCPUs (AMD EPYC).", "a learned potential's quench of 6 small cells in LAMMPS (80 atoms): 399 s on 4 vCPUs (AMD EPYC).", "r²SCAN relaxation, 6 runs (79 to 80 atoms): 25 to 108 s each on 16 vCPUs (Intel Xeon).", "r²SCAN single point, 6 runs (79 to 80 atoms): 6 to 28 s each on 16 vCPUs (Intel Xeon).", "HSE06 single point, 6 runs (79 to 80 atoms): 18 to 34 s each on 16 vCPUs (Intel Xeon)."]}